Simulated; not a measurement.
{"film": "amorphous In₂O₃", "defect": "one added Cl", "series": "Added Cl atoms in amorphous In₂O₃, from site to site", "method": "Plane-wave PAW DFT in our DFT code, at the one k-point (¼, ¼, ¼) and at the film's own fixed lattice. r²SCAN found the structures, with the middle of a smooth cutoff at 330 eV in the searches and then at 540 eV. HSE06, DD-PBE0 and HISS are single points at those structures, at 510 eV. DD-PBE0 has 1/ε∞ = 0.243 of exact exchange, by the film's calculated ε∞, and HISS is a double range-separated hybrid. An even number of electrons was relaxed without spin, and then tested for a lower magnetic state in r²SCAN, but not in the hybrids. \"HSE06, relaxed\" is no single point, but has each structure converged again in HSE06. At each charge DFT relaxed starting structures about the site. Where a first round of those gave a form of the wanted sort, with an even number of electrons, a learned potential proposed more. The lowest form of that sort was taken, which needn't be the lowest in the cell. Where hops were searched, it then settled, step by step, into any lower minimum that it reaches with its charge kept, either over less than 0.2 eV or, if that minimum is no hop away, by a way no higher than its lowest hop. The film wasn't annealed about it. Only the ion Cl⁻ was searched, between the film's atoms or in the place of an O that it pushes out. The first starts lay within about 3.5 Å of the chosen O, and were followed wherever they relaxed to. A hop moves the defect by over 1.5 Å, or changes which anions are bonded to each other. It keeps its charge all the way, and in r²SCAN has a barrier back of at least 0.15 eV. Ways on which the charge leaves for a band weren't aimed at, and don't count. A move of under 2.5 Å counts only if the ion both loses a metal and gains one. Changing places with an O was hardly searched. A hop may only cross the void that it's in, and leaving that can take several times as much, so the lowest doesn't show how mobile it is. A hop's barrier is r²SCAN's highest saddle over the start, with no zero-point energy or correction for images. Where it has several, those within 0.1 eV of that one were tested too, and some lower ones, as where its prefactor is large. Its rate adds the waiting time over any of them that lengthens the wait by a quarter or more in some method. An untested one may still be the slowest. A rate is along that one way, and counts no time in any minimum but the start. A hop's end may fall further. A single hop may be undone, so these aren't the activation energies of diffusion. Climbing-image nudged elastic bands (NEBs) ran towards the likeliest neighbouring minima. A saddle was sought at each hump, and any that converged was relaxed down both sides, until saddles, or NEBs with no hump, joined the two ends, or a few rounds had run. The lowest hops found are given, with each sort of end in turn. Rates are from harmonic transition-state theory with quantum modes and no thermal expansion, times Skodje and Truhlar's tunnelling factor for a parabolic barrier. A prefactor is one saddle's rate divided by exp(−barrier/kT), so it includes the zero-point energy, which the barrier leaves out. Every method's rate has r²SCAN's prefactor, in which any other mode within 15 cm⁻¹ of zero counts as 15. The modes are the whole cell's, at the lower cutoff. Structures and charges are r²SCAN's. A way that was still unjoined after a few rounds of NEBs was dropped, unless those put it under every joined hop, in which case more were run. In, Ga and Zn count as bonded to O, F or N within 2.65, 2.35 and 2.5 Å, and to Cl within 0.35 more. Two anions are bonded within 2.1 Å, or 2.3 with Cl. A metal's count of O leaves out an added O₂. Its bond to O is broken or made if it passes that length by 0.15 Å on both sides.", "film's_making": "The film is modelled by 7 cubic, periodic and stoichiometric cells of 180 atoms, with no surface and no hydrogen of their own. A learned potential cooled each from a melt, at 30 K/ps from 1,900 to 700 K, at no pressure. Most compositions were cooled more slowly, but those like this one then tend to crystallise. 5 more of this film's cells were dropped for beginning to crystallise. r²SCAN relaxed the cells to zero pressure, though a cube keeps a shear stress of about 1 GPa, and aged them: it put a vacancy (neutral, and +2) or a proton at each O, or a hydride beside each metal atom, relaxed, undid that and relaxed again, and kept any form that was over 0.04 eV lower with no O–O or metal–metal bond. A wider search can still find lower ones. A sputtered or ALD film isn't made so, and its structure may differ.", "known_errors": "At 14 sites of seven such defects in two compositions, r²SCAN's search was repeated with about twice the starts and paths. Two, of F and Cl in an O's place, found lower starts and hadn't ended. Of the others' 14 lowest barriers, eight stayed within 0.05 eV, and six fell, by 3 to 23%, so a lower hop is often missed. Converged again in cells four times as large, in r²SCAN at the lower cutoff, 13 barriers moved by 0.06 eV (root mean square; 4% of their mean), and one of them by about 20%. Another, which moves 26 atoms, didn't converge there. At the same structures, 94 r²SCAN barriers, none of them O₂'s, differed in VASP by 0.05 eV (root mean square; 4% of their mean), and the oxide ion's by 9%. Against the RPA at the same structures, 131 barriers of F, Cl, N₂ and the oxide ion differed by 8% in r²SCAN, 4% in HSE06, 5% in DD-PBE0 and 14% in HISS (root mean squares, over their mean of 1.3 eV). These defects' prefactors weren't tested, and nor was the harmonic approximation.", "lab_check": "We know of no measured barrier or rate that is surely this defect's, so these values are unchecked.", "cell": {"atoms": "In72 O108", "side_Å": 13.59, "film's_density_g/cm³": 6.77}, "site": "cell 7, site 129, an O that was chosen at random, apart from its cell's others", "charges": [{"charge": "−1", "start": {"it_is": "a chloride ion", "its_anions": [{"atom": "Cl", "its_metals_(and_how_many_O_each_has)": "In at 2.59 Å (5 O), In at 2.90 Å (5 O), In at 2.98 Å (6 O)", "Bader_charge_e": -0.68}]}, "search": "44 relaxations at neighbouring places, 87 NEBs and 16 saddles, some of which may be the same", "hops": [{"hop": "Cl moves to another place", "its_move_Å": 2.13, "its_metals": {"kept": "In", "lost": "In2", "gained": "In2"}, "saddles_on_the_way": 1, "film's_change": {"furthest_move": "O by 2.19 Å", "move_over_0.5_Å": "9 O, 1 Cl and 3 In", "bonds_broken": "4 In–O", "bonds_made": "6 In–O"}, "saddle": {"its_unstable_mode_moves_most": "Cl", "its_anions": [{"atom": "Cl", "its_metals_(and_how_many_O_each_has)": "In at 2.38 Å (5 O), In at 2.89 Å (5 O)", "Bader_charge_e": -0.63}], "atoms_within_3.5_Å_of_the_moving_Cl_xyz": "Cl 0.00 0.00 0.00; In 1.45 -1.80 -0.56; O -2.07 1.51 -0.19; O 1.80 2.18 -0.54; In 0.94 1.51 -2.28; O -1.98 -2.09 -0.82; O -1.90 -0.35 2.36; O 2.47 -0.12 -1.91; O 2.80 -1.09 0.89; O 0.53 -3.12 0.92; O 0.57 -2.21 -2.56; In -3.04 -1.36 0.86", "imaginary_wavenumber_cm⁻¹": 74}, "end": {"it_is": "a chloride ion", "its_anions": [{"atom": "Cl", "its_metals_(and_how_many_O_each_has)": "In at 2.51 Å (5 O), In at 2.54 Å (5 O), In at 2.61 Å (5 O)", "Bader_charge_e": -0.6}]}, "end_over_the_start_eV": {"r²SCAN": 2.15, "HSE06": 1.87, "DD-PBE0": 1.89, "HISS": 1.76, "HSE06, relaxed": 1.9}, "barrier_eV": {"r²SCAN": 2.35, "HSE06": 2.06, "DD-PBE0": 2.08, "HISS": 1.93, "HSE06, relaxed": 2.09}, "barrier's_range_across_methods": {"eV": 0.42, "percent_of_their_mean": 20}, "zero-point_change_eV": 0.1, "rates": {"100 °C": {"prefactor_THz": 0.083, "log10_of_the_rate_per_second": {"r²SCAN": -20.8, "HSE06": -16.9, "DD-PBE0": -17.2, "HISS": -15.2, "HSE06, relaxed": -17.3}, "range_in_decades": 5.6}, "250 °C": {"prefactor_THz": 0.13, "log10_of_the_rate_per_second": {"r²SCAN": -11.5, "HSE06": -8.7, "DD-PBE0": -9.0, "HISS": -7.5, "HSE06, relaxed": -9.0}, "range_in_decades": 4.0}, "400 °C": {"prefactor_THz": 0.16, "log10_of_the_rate_per_second": {"r²SCAN": -6.4, "HSE06": -4.2, "DD-PBE0": -4.4, "HISS": -3.3, "HSE06, relaxed": -4.4}, "range_in_decades": 3.1}}, "notes": ["Much of the cell rearranges on the way, so its barrier and prefactor may depend strongly on the cell's size."]}, {"hop": "Cl moves to another place", "its_move_Å": 2.4, "its_metals": {"kept": "none", "lost": "In3", "gained": "In3"}, "saddles_on_the_way": 1, "film's_change": {"furthest_move": "O by 2.89 Å", "move_over_0.5_Å": "16 O, 1 Cl and 7 In", "bonds_broken": "10 In–O", "bonds_made": "14 In–O"}, "saddle": {"its_unstable_mode_moves_most": "O", "its_anions": [{"atom": "Cl", "its_metals_(and_how_many_O_each_has)": "In at 2.38 Å (6 O), In at 2.56 Å (5 O), In at 2.86 Å (6 O)", "Bader_charge_e": -0.61}], "moving_O's_metals": "In at 2.06 Å (6 O), In at 2.11 Å (6 O), In at 2.33 Å (6 O), In at 2.59 Å (6 O)", "atoms_within_3.5_Å_of_the_moving_O_xyz": "O 0.00 0.00 0.00; In -0.70 0.10 -1.94; In -0.42 0.20 2.06; In 1.50 1.62 -0.74; In -0.19 -2.49 0.67; O -1.73 -1.34 1.43; Cl 2.29 0.73 1.32; O 1.38 -0.49 -2.33; O -0.38 2.38 -1.40; O -2.64 0.92 -1.11; O 0.94 -1.68 2.37; O -1.73 2.01 1.91; In -3.25 -0.79 0.13; O 1.16 -3.14 -0.77; O -1.00 -1.95 -2.66", "imaginary_wavenumber_cm⁻¹": 55}, "end": {"it_is": "a chloride ion", "its_anions": [{"atom": "Cl", "its_metals_(and_how_many_O_each_has)": "In at 2.37 Å (5 O), In at 2.59 Å (6 O), In at 2.61 Å (5 O)", "Bader_charge_e": -0.6}]}, "end_over_the_start_eV": {"r²SCAN": 2.44, "HSE06": 2.36, "DD-PBE0": 2.37, "HISS": 2.37, "HSE06, relaxed": 2.35}, "barrier_eV": {"r²SCAN": 3.02, "HSE06": 2.89, "DD-PBE0": 2.9, "HISS": 2.92, "HSE06, relaxed": 2.92}, "barrier's_range_across_methods": {"eV": 0.13, "percent_of_their_mean": 4}, "zero-point_change_eV": 0.03, "rates": {"100 °C": {"prefactor_THz": 3.3, "log10_of_the_rate_per_second": {"r²SCAN": -28.3, "HSE06": -26.5, "DD-PBE0": -26.7, "HISS": -27.0, "HSE06, relaxed": -27.0}, "range_in_decades": 1.7}, "250 °C": {"prefactor_THz": 3.9, "log10_of_the_rate_per_second": {"r²SCAN": -16.5, "HSE06": -15.3, "DD-PBE0": -15.4, "HISS": -15.6, "HSE06, relaxed": -15.6}, "range_in_decades": 1.2}, "400 °C": {"prefactor_THz": 4.2, "log10_of_the_rate_per_second": {"r²SCAN": -10.0, "HSE06": -9.0, "DD-PBE0": -9.1, "HISS": -9.3, "HSE06, relaxed": -9.3}, "range_in_decades": 1.0}}, "notes": ["Much of the cell rearranges on the way, so its barrier and prefactor may depend strongly on the cell's size."]}], "barriers_of_the_other_hops_that_were_found,_in_r²SCAN_at_the_lower_cutoff_eV": [3.46], "notes": ["While its hops were searched, it settled 0.10 eV under the first search's lowest form, in r²SCAN, and they start from there.", "r²SCAN's search also met a minimum 0.42 eV under the start, with the defect 5.9 Å away and 12 of the atoms moved by over 0.5 Å."]}], "note_on_the_runs": "A run of rough relaxations has up to four, with the time of all and the steps of the longest.", "run_times": ["rough r²SCAN relaxations of a search, in our DFT code, 13 runs (181 atoms): 164 to 2,803 s each on 4 vCPUs (AMD EPYC, AMD EPYC 9755, Intel Xeon).", "rough r²SCAN bands, with their saddles and descents, in our DFT code, 87 runs (181 atoms): 337 to 11,087 s each on 4 vCPUs (AMD EPYC, AMD EPYC 9755, Intel Xeon).", "r²SCAN saddle search and single point, in our DFT code, 2 runs (181 atoms): 864 to 889 s each on 8 vCPUs (Intel Xeon).", "single points in HSE06, DD-PBE0, HISS, with the search for lower states, in our DFT code, 4 runs (181 atoms): 41 to 45 s each on one H100.", "HSE06 saddle search and single point, in our DFT code, 2 runs (181 atoms): 34 s each on one H100.", "r²SCAN relaxation and single point, in our DFT code, 2 runs (181 atoms): 176 to 272 s each on 8 vCPUs (AMD EPYC).", "HSE06 relaxation and single point, in our DFT code, 2 runs (181 atoms): 23 to 43 s each on one H100.", "the whole cell's rough r²SCAN force constants, by finite differences, in our DFT code, 3 runs (181 atoms): 223 to 242 s each on one H100."]}